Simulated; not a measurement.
{"formula": "ZrTcSb", "space_group": "I4/mmm", "property": "Bader charges", "method": {"name": "r²SCAN, with Bader's analysis of the density", "program": "our DFT code", "known_error": "In our tests on over 100 crystals, our DFT code's and VASP's mean charges of an element differed by 0.01 e in the median, and by about 0.3 e at most, in perchlorates, where our DFT code's match a calculation with all the electrons."}, "notes": ["A Bader charge is not an oxidation state: in a salt it's usually smaller, and in an alloy it also counts how the atoms share the space.", "Our own script averages the atoms' charges, and gives any maximum of the density on a bond between two like atoms of a non-metal or metalloid to those atoms.", "Electrons between the atoms, as in an electride, count as an atom's unless the density has a maximum there.", "The values leave out spin–orbit coupling."], "structure": {"cell": {"a": 4.319, "c": 13.176}, "sites": [["Zr", "4e", 0, 0, 0.1348], ["Tc", "4c", 0, 0.5, 0], ["Sb", "4e", 0, 0, 0.3661]], "relaxed_in": "r²SCAN", "starting_structure": "a guess, made by putting other elements into another crystal's structure, and relaxing or resizing it with learned potentials"}, "values": {"mean_charges_e": {"Zr": 1.48, "Tc": -0.62, "Sb": -0.86}, "mean_basin_volumes_Å3": {"Zr": 15.4, "Tc": 18.0, "Sb": 28.1}}, "ground_state": {"method": "r²SCAN", "program": "our DFT code", "energy_above_hull_meV_per_atom": 0, "magnetic_order": "none"}, "run_times": {"this_property": ["Our DFT code, r²SCAN single point with Bader charges (6 atoms, 800 k-points): 26 s on 4 vCPUs (Intel Xeon)."]}}